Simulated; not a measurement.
{"series": "4 layers of InSe, stacked as AbbA BccB CaaC AbbA", "what_changes": "the vertical field", "about": "These values are gathered from the members' own records, and the series may have further members that aren't given here. A pair of members is compared in the methods that have both. The methods disagree on it if two put it in opposite orders, each by more than any stated margin, and it's otherwise too close to tell if one is within that margin. Signs are counted likewise. A percentage is null where the mean size is within the margin. Agreement between methods doesn't show that they're right.", "quantities": [{"quantity": "the gap in the stack, in eV", "methods_and_checks": ["Plane-wave PAW DFT in VASP, for free-standing layers with static nuclei, each in its method's own structure. Any values in HSE06 or the RPA are instead single points on the r²SCAN+rVV10 structures. Each layer's type of structure is assumed, and it may never have been made in that form. A stacking's letters are its planes' sites from the bottom, with capitals for the anions and a space between layers. A step is the electrostatic potential in the vacuum above less that below. The response to a field wasn't checked against measurements. The atoms are held."], "members": [{"member": "−2 V/nm", "r²SCAN+rVV10": 0.911, "rev-vdW-DF2": 0.484, "LDA": 0.576}, {"member": "−1 V/nm", "r²SCAN+rVV10": 1.094, "rev-vdW-DF2": 0.562, "LDA": 0.643}, {"member": "−0.4 V/nm", "r²SCAN+rVV10": 1.157, "rev-vdW-DF2": 0.589, "LDA": 0.665}, {"member": "0 V/nm", "r²SCAN+rVV10": 1.172, "rev-vdW-DF2": 0.595, "LDA": 0.671, "HSE06": 1.505}, {"member": "+0.4 V/nm", "r²SCAN+rVV10": 1.163, "rev-vdW-DF2": 0.593, "LDA": 0.67}, {"member": "+1 V/nm", "r²SCAN+rVV10": 1.109, "rev-vdW-DF2": 0.574, "LDA": 0.654}, {"member": "+2 V/nm", "r²SCAN+rVV10": 0.932, "rev-vdW-DF2": 0.505, "LDA": 0.595, "HSE06": 1.238}], "agreement": {"margin": 0.003, "all methods": {"on_each_member's_sign": {"agree": 7, "disagree": 0}, "on_each_pair's_order": {"agree": 20, "disagree": 0, "too_close_to_tell": 1}}, "rev-vdW-DF2 against r²SCAN+rVV10": {"on_each_member's_sign": {"agree": 7, "disagree": 0}, "on_each_pair's_order": {"agree": 20, "disagree": 0, "too_close_to_tell": 1}, "mean_difference": -0.519, "mean_absolute_difference_as_percent_of_the_mean_size": 48.2, "mean_absolute_difference_in_changes_between_members_as_percent_of_their_mean_size": 59.0}, "LDA against r²SCAN+rVV10": {"on_each_member's_sign": {"agree": 7, "disagree": 0}, "on_each_pair's_order": {"agree": 20, "disagree": 0, "too_close_to_tell": 1}, "mean_difference": -0.438, "mean_absolute_difference_as_percent_of_the_mean_size": 40.6, "mean_absolute_difference_in_changes_between_members_as_percent_of_their_mean_size": 65.1}, "HSE06 against r²SCAN+rVV10": {"on_each_member's_sign": {"agree": 2, "disagree": 0}, "on_each_pair's_order": {"agree": 1, "disagree": 0}, "mean_difference": 0.319, "mean_absolute_difference_as_percent_of_the_mean_size": 30.4, "mean_absolute_difference_in_changes_between_members_as_percent_of_their_mean_size": 11.3}}}]}